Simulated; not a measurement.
{"material": "Fm-3m NaCl(100) on Fm-3m PbSe(100)", "family": "junctions of semiconductors and insulators", "design": {"substrate": "PbSe", "film": "NaCl", "fit": 1}, "method": "One abrupt interface between two stoichiometric slabs in vacuum, at 0 K, with the film strained to the substrate. Indices are on the axes of each space group's standard setting. Each crystal was relaxed beforehand in r²SCAN+rVV10 in VASP. The learned potential PET-MAD ranked its faces and endings, and with D3 chose the arrangement, and but for magnetic metals and some other magnets set the film's thinning and inner displacements and each slab's far face, which DFT holds as they are. r²SCAN+rVV10 in our DFT code (PAW, 480 eV, dipole correction) relaxed up to 6 Å on each side of the interface, and the same atoms of each slab alone, for up to three pairs of endings. The values are those of the pair with the highest work of separation less the cost of its two cuts, which is the potential's less what the bare slabs gain in DFT. Band edges are those of the unstrained bulk crystals in HSE06, plus any spin–orbit shift, lined up by the atoms' potentials in each slab's middle, and followed to the interface along any field there. The spin–orbit shifts of PbSe are HSE06's own, on that build. They're how far the whole zone's edges move, against the mean potential, when the coupling is turned on.", "check_against_measurements": {"summary": "The valence offsets were compared with published measurements on 103 pairs, whatever face was measured, and the conduction offsets on 40, many of them derived from measured gaps. They were 0.91 and 0.93 eV off (root mean square). Half of the valence offsets were within 0.38 eV, but 19 missed by over 1 eV, and the worst by 3.9 eV. Sorted afterwards, those with a face that is said to be made neutral by a partly filled plane, or with a warning of a field, did no better than predicting no change, and those with a gap of over 6 eV were about 1.2 eV off. The work and the dipole are unchecked. About a fifth of the library was added after this comparison: most of its magnets, ordered alloys and semimetals, every crystal of over 24 atoms, and those with Pr, Nd or a noble gas.", "properties": {"valence offset": {"bar": "missed, with a mean error in a change of 0.92 eV, against a bar of 0.35 and 1.76 for predicting no change", "least_change_taken_as_resolved": "0.95 eV"}, "conduction offset": {"bar": "missed, with a mean error in a change of 0.70 eV, against a bar of 0.35 and 1.42 for predicting no change", "least_change_taken_as_resolved": "0.95 eV"}}}, "known_limit": "Our DFT code often warns that a k-mesh, which is shifted off Γ, lacks the crystal's symmetry. For 107 bulk crystals with that warning, the HSE06 gaps were within 0.1 eV of VASP's. Its effect on the slabs is untested.", "warnings": ["Nothing tests how far the two crystals would react in time, or whether this interface could be grown. Other faces, endings or oxygen contents can give very different values."], "caution": "Some of these results are doubtful; see the notes after them.", "substrate": {"formula": "PbSe", "space_group": "Fm-3m", "lattice_lengths_A": [6.145, 6.145, 6.145], "face": "(100)", "cells_in_the_ending": 1, "outer_planes_before_relaxing": "PbSe, PbSe at 3.1 Å", "on_the_relaxed_bare_face": "each element's outermost atom lies at a depth of 0.0 Å for Se and 0.0 Å for Pb", "hse06_gap_eV": 0.15, "r2scan_rvv10_gap_without_spin_orbit_coupling_eV": 0.57, "spin_orbit_coupling_included": true, "bare_ionisation_energy_eV": 4.46, "bare_electron_affinity_eV": 4.3}, "film": {"formula": "NaCl", "space_group": "Fm-3m", "lattice_lengths_A": [5.551, 5.551, 5.551], "face": "(100)", "cells_in_the_ending": 1, "outer_planes_before_relaxing": "NaCl, NaCl at 2.8 Å", "on_the_relaxed_bare_face": "each element's outermost atom lies at a depth of 0.0 Å for Cl and 0.1 Å for Na", "note": "The lattice lengths are the unstrained crystal's, and the bare levels the strained film's.", "hse06_gap_eV": 6.69, "r2scan_rvv10_gap_without_spin_orbit_coupling_eV": 6.02, "spin_orbit_coupling_included": false, "bare_ionisation_energy_eV": 7.58, "bare_electron_affinity_eV": 0.89}, "fit": "5 cells of NaCl(100) on 4 of PbSe(100), with [031] along [011], in 75.5 Å² and 134 atoms; the film is strained by −1.0% and −1.0% in the plane and +0.6% along its normal", "values": {"valence_offset_eV": -3.38, "conduction_offset_eV": 3.15, "work_of_separation_J_per_m2": 0.27, "shortest_distance_across_A": 3.21, "interface_dipole_eV": -0.26, "alignment": "straddling (type I), with the lower conduction edge in PbSe and the higher valence edge in PbSe"}, "standard_errors": {}, "definitions": {"valence_offset_eV": "The film's valence edge less the substrate's.", "conduction_offset_eV": "The film's conduction edge less the substrate's.", "work_of_separation_J_per_m2": "The energy to part the interface into two relaxed slabs, with the film still strained.", "shortest_distance_across_A": "The shortest distance between an atom of the substrate and one of the film.", "interface_dipole_eV": "How far joining raises the film's levels against the substrate's, from where a common vacuum level puts them."}, "search": ["the learned potential PET-MAD, with D3's dispersion, relaxed 32 placings, and has a work of separation of 0.31 J/m² for this one", "PbSe ends, before relaxing and in one cell of its face, in PbSe, PbSe at 3.1 Å", "NaCl ends, before relaxing and in one cell of its face, in NaCl, NaCl at 2.8 Å"], "other_endings": [], "bonding": "shortest distance across 3.21 Å (Na–Se, the film's atom first); contacts within 1.17 times their covalent radii and 0.7 Å of both atoms' shortest: Na–Se 1.3 per nm² at 3.21 Å", "structure": {"cell_A": [[8.69, 0.0, 0.0], [0.0, 8.69, 0.0], [0.0, 0.0, 56.0]], "symbols": "Pb Se Pb Se Pb Se Pb Se Pb Se Pb Se Pb Se Pb Se Pb Se Pb Se Pb Se Pb Se Pb Se Pb Se Pb Se Pb Se Pb Se Pb Se Pb Se Pb Se Pb Se Pb Se Pb Se Pb Se Pb Se Pb Se Pb Se Pb Se Pb Se Pb Se Pb Se Pb Se Na Cl Na Cl Na Cl Na Cl Na Cl Na Cl Na Cl Na Cl Na Cl Na Cl Na Cl Na Cl Na Cl Na Cl Na Cl Na Cl Na Cl Na Cl Na Cl Na Cl Na Cl Na Cl Na Cl Na Cl Na Cl Na Cl Na Cl Na Cl Na Cl Na Cl Na Cl Na Cl Na Cl Na Cl Na Cl", "substrate_atoms": 64, "positions_from_the_learned_potential_A": [[2.17, 2.17, 7.2], [8.69, 8.68, 7.18], [8.69, 8.69, 10.08], [2.17, 2.17, 10.09], [2.17, 2.17, 13.29], [0.0, 0.0, 13.29], [0.0, 0.0, 16.36], [2.17, 2.17, 16.36], [2.17, 2.17, 19.43], [0.0, 0.0, 19.43], [0.0, 0.0, 22.51], [2.17, 2.17, 22.51], [2.17, 2.17, 25.7], [8.69, 8.68, 25.72], [0.08, 8.64, 28.62], [2.17, 2.16, 28.65], [2.17, 6.52, 7.2], [8.69, 4.34, 7.18], [8.69, 4.34, 10.08], [2.17, 6.51, 10.09], [2.17, 6.52, 13.29], [0.0, 4.35, 13.29], [0.0, 4.35, 16.36], [2.17, 6.52, 16.36], [2.17, 6.52, 19.43], [0.0, 4.35, 19.43], [0.0, 4.35, 22.51], [2.17, 6.52, 22.51], [2.16, 6.5, 25.7], [8.69, 4.33, 25.69], [8.66, 4.27, 28.62], [2.15, 6.5, 28.6], [6.51, 2.17, 7.2], [4.34, 8.68, 7.18], [4.34, 8.69, 10.08], [6.51, 2.17, 10.09], [6.52, 2.17, 13.29], [4.35, 0.0, 13.29], [4.35, 0.0, 16.36], [6.52, 2.17, 16.36], [6.52, 2.17, 19.43], [4.35, 0.0, 19.43], [4.35, 0.0, 22.51], [6.52, 2.17, 22.51], [6.52, 2.17, 25.71], [4.34, 8.68, 25.71], [4.4, 0.07, 28.61], [6.52, 2.17, 28.6], [6.51, 6.52, 7.2], [4.34, 4.34, 7.18], [4.34, 4.34, 10.08], [6.51, 6.51, 10.09], [6.52, 6.52, 13.29], [4.35, 4.35, 13.29], [4.35, 4.35, 16.36], [6.52, 6.52, 16.36], [6.52, 6.52, 19.43], [4.35, 4.35, 19.43], [4.35, 4.35, 22.51], [6.52, 6.52, 22.51], [6.51, 6.5, 25.72], [4.33, 4.33, 25.68], [4.3, 4.38, 28.61], [6.5, 6.5, 28.57], [2.41, 2.26, 48.71], [3.28, 4.87, 48.82], [3.28, 4.87, 45.99], [5.88, 4.0, 45.96], [4.14, 7.47, 43.18], [3.27, 4.87, 43.18], [3.27, 4.87, 40.39], [0.66, 5.74, 40.39], [4.14, 7.47, 37.59], [3.27, 4.87, 37.59], [3.29, 4.85, 34.81], [4.12, 7.46, 34.81], [4.14, 7.42, 32.13], [3.34, 4.83, 31.88], [4.15, 7.47, 48.71], [5.01, 1.39, 48.82], [5.02, 1.4, 45.99], [7.62, 0.52, 45.96], [5.88, 4.0, 43.18], [5.01, 1.39, 43.18], [5.01, 1.39, 40.39], [2.4, 2.26, 40.39], [5.88, 4.0, 37.59], [5.01, 1.39, 37.59], [4.99, 1.38, 34.82], [5.88, 3.98, 34.8], [5.92, 3.98, 32.1], [4.97, 1.33, 31.93], [7.62, 0.52, 48.71], [8.49, 3.13, 48.82], [8.5, 3.13, 45.99], [2.41, 2.26, 45.96], [0.66, 5.74, 43.18], [8.48, 3.13, 43.18], [8.48, 3.13, 40.39], [5.88, 4.0, 40.39], [0.66, 5.74, 37.59], [8.48, 3.13, 37.59], [8.5, 3.15, 34.82], [0.69, 5.74, 34.79], [0.71, 5.79, 32.08], [8.5, 3.19, 31.88], [0.67, 5.74, 48.71], [1.54, 8.34, 48.82], [1.54, 8.35, 45.99], [4.14, 7.47, 45.96], [2.4, 2.26, 43.18], [1.53, 8.34, 43.18], [1.53, 8.34, 40.39], [7.62, 0.52, 40.39], [2.4, 2.26, 37.59], [1.53, 8.34, 37.59], [1.52, 8.36, 34.82], [2.39, 2.26, 34.73], [2.38, 2.25, 31.91], [1.48, 8.37, 31.91], [5.88, 4.0, 48.71], [6.75, 6.6, 48.82], [6.76, 6.61, 45.99], [0.67, 5.74, 45.96], [7.62, 0.52, 43.18], [6.75, 6.6, 43.18], [6.75, 6.6, 40.39], [4.14, 7.47, 40.39], [7.62, 0.52, 37.59], [6.75, 6.6, 37.59], [6.76, 6.61, 34.86], [7.61, 0.55, 34.81], [7.56, 0.55, 32.12], [6.77, 6.61, 32.12]], "relaxed_positions_A": [[2.17, 2.17, 7.2], [8.69, 8.68, 7.18], [8.69, 8.69, 10.08], [2.17, 2.17, 10.09], [2.17, 2.17, 13.29], [0.0, 0.0, 13.29], [0.0, 0.0, 16.36], [2.17, 2.17, 16.36], [2.17, 2.17, 19.43], [0.0, 0.0, 19.43], [0.0, 0.0, 22.51], [2.17, 2.17, 22.51], [2.17, 2.17, 25.67], [8.7, 8.68, 25.69], [0.07, 8.64, 28.58], [2.17, 2.16, 28.63], [2.17, 6.52, 7.2], [8.69, 4.34, 7.18], [8.69, 4.34, 10.08], [2.17, 6.51, 10.09], [2.17, 6.52, 13.29], [0.0, 4.35, 13.29], [0.0, 4.35, 16.36], [2.17, 6.52, 16.36], [2.17, 6.52, 19.43], [0.0, 4.35, 19.43], [0.0, 4.35, 22.51], [2.17, 6.52, 22.51], [2.17, 6.51, 25.68], [8.69, 4.33, 25.66], [8.66, 4.29, 28.57], [2.16, 6.5, 28.59], [6.51, 2.17, 7.2], [4.34, 8.68, 7.18], [4.34, 8.69, 10.08], [6.51, 2.17, 10.09], [6.52, 2.17, 13.29], [4.35, 0.0, 13.29], [4.35, 0.0, 16.36], [6.52, 2.17, 16.36], [6.52, 2.17, 19.43], [4.35, 0.0, 19.43], [4.35, 0.0, 22.51], [6.52, 2.17, 22.51], [6.52, 2.17, 25.68], [4.34, 8.69, 25.69], [4.4, 0.06, 28.58], [6.52, 2.17, 28.59], [6.51, 6.52, 7.2], [4.34, 4.34, 7.18], [4.34, 4.34, 10.08], [6.51, 6.51, 10.09], [6.52, 6.52, 13.29], [4.35, 4.35, 13.29], [4.35, 4.35, 16.36], [6.52, 6.52, 16.36], [6.52, 6.52, 19.43], [4.35, 4.35, 19.43], [4.35, 4.35, 22.51], [6.52, 6.52, 22.51], [6.52, 6.51, 25.67], [4.33, 4.34, 25.66], [4.31, 4.39, 28.57], [6.5, 6.5, 28.54], [2.41, 2.26, 48.7], [3.28, 4.87, 48.81], [3.28, 4.87, 45.98], [5.88, 4.0, 45.95], [4.14, 7.47, 43.17], [3.27, 4.87, 43.17], [3.27, 4.87, 40.38], [0.67, 5.74, 40.38], [4.14, 7.47, 37.58], [3.27, 4.87, 37.58], [3.28, 4.84, 34.77], [4.12, 7.46, 34.8], [4.13, 7.43, 32.08], [3.33, 4.83, 31.9], [4.15, 7.47, 48.7], [5.02, 1.39, 48.81], [5.02, 1.4, 45.98], [7.62, 0.52, 45.95], [5.88, 4.0, 43.17], [5.01, 1.39, 43.17], [5.01, 1.39, 40.38], [2.4, 2.26, 40.38], [5.88, 4.0, 37.58], [5.01, 1.39, 37.58], [4.99, 1.38, 34.78], [5.89, 3.98, 34.79], [5.92, 3.98, 32.04], [4.97, 1.34, 31.94], [7.62, 0.52, 48.7], [8.49, 3.13, 48.81], [8.5, 3.13, 45.98], [2.41, 2.26, 45.95], [0.67, 5.74, 43.17], [8.49, 3.13, 43.17], [8.49, 3.13, 40.38], [5.88, 4.0, 40.38], [0.67, 5.74, 37.58], [8.49, 3.13, 37.58], [8.5, 3.15, 34.77], [0.69, 5.74, 34.79], [0.71, 5.78, 32.02], [8.5, 3.18, 31.9], [0.67, 5.74, 48.7], [1.54, 8.34, 48.81], [1.55, 8.35, 45.98], [4.15, 7.48, 45.95], [2.4, 2.26, 43.17], [1.53, 8.34, 43.17], [1.53, 8.34, 40.38], [7.62, 0.52, 40.38], [2.4, 2.26, 37.58], [1.53, 8.34, 37.58], [1.52, 8.36, 34.77], [2.4, 2.26, 34.74], [2.39, 2.25, 31.84], [1.49, 8.37, 31.93], [5.89, 4.0, 48.7], [6.75, 6.6, 48.81], [6.76, 6.61, 45.98], [0.67, 5.74, 45.95], [7.62, 0.52, 43.17], [6.75, 6.61, 43.17], [6.75, 6.61, 40.38], [4.14, 7.47, 40.38], [7.62, 0.52, 37.58], [6.75, 6.61, 37.58], [6.76, 6.61, 34.82], [7.61, 0.55, 34.8], [7.57, 0.55, 32.07], [6.77, 6.61, 32.1]], "largest_force_eV_per_A": 0.035}, "notes_on_the_results": {"warnings": ["Spin–orbit coupling may close or invert PbSe's gap, so its edges may be out by a few tenths of an eV.", "The comparison with measurements had no search of the whole zone, and took every spin–orbit shift from r²SCAN, so it doesn't test how the edges of PbSe are found here."]}, "run_times": ["structure search with the learned potential PET-MAD and D3 (134 atoms): 119 s on 16 vCPUs (AMD EPYC).", "r²SCAN+rVV10 potentials and edges of a bulk crystal in our DFT code, 2 runs (2 atoms): 4 s each on 16 vCPUs (AMD EPYC).", "HSE06 band edges of a bulk crystal in our DFT code, 2 runs (2 atoms): 5 to 6 s each on 16 vCPUs (AMD EPYC, Intel Xeon).", "r²SCAN+rVV10 relaxation of a slab in our DFT code, 3 runs (64 to 134 atoms): 19 to 193 s each on 16 vCPUs (AMD EPYC, Intel Xeon).", "r²SCAN+rVV10 single point of a slab in our DFT code, 3 runs (64 to 134 atoms): 41 to 198 s each on 16 vCPUs (AMD EPYC).", "HSE06 band edges of PbSe, at listed points and over the zone, in our DFT code (2 atoms): 9 s on 16 vCPUs (Intel Xeon).", "HSE06 band edges of PbSe over the zone, without and with spin–orbit coupling, each started from r²SCAN, in our DFT code (2 atoms): 41 s on 16 vCPUs (Intel Xeon).", "HSE06 band edges of NaCl, at listed points and over the zone, in our DFT code (2 atoms): 6 s on 16 vCPUs (AMD EPYC)."]}